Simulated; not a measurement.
{"material": "Fd-3m Ge(110) on Imma SiB₃(110)", "family": "junctions of semiconductors and insulators", "design": {"substrate": "SiB3", "film": "Ge", "fit": 1}, "method": "One abrupt interface between two stoichiometric slabs in vacuum, at 0 K, with the film strained to the substrate. Indices are on the axes of each space group's standard setting. Each crystal was relaxed beforehand in r²SCAN+rVV10 in VASP. The learned potential PET-MAD ranked its faces and endings, and with D3 chose the arrangement, and but for magnetic metals and some other magnets set the film's thinning and inner displacements and each slab's far face, which DFT holds as they are. r²SCAN+rVV10 in our DFT code (PAW, 480 eV, dipole correction) relaxed up to 6 Å on each side of the interface, and the same atoms of each slab alone, for up to three pairs of endings. The values are those of the pair with the highest work of separation less the cost of its two cuts, which is the potential's less what the bare slabs gain in DFT. Band edges are those of the unstrained bulk crystals in HSE06, plus any spin–orbit shift from r²SCAN in VASP, lined up by the atoms' potentials in each slab's middle, and followed to the interface along any field there.", "check_against_measurements": {"summary": "The valence offsets were compared with published measurements on 103 pairs, whatever face was measured, and the conduction offsets on 40, many of them derived from measured gaps. They were 0.91 and 0.93 eV off (root mean square). Half of the valence offsets were within 0.38 eV, but 19 missed by over 1 eV, and the worst by 3.9 eV. Sorted afterwards, those with a face that is said to be made neutral by a partly filled plane, or with a warning of a field, did no better than predicting no change, and those with a gap of over 6 eV were about 1.2 eV off. The work and the dipole are unchecked. About a fifth of the library was added after this comparison: most of its magnets, ordered alloys and semimetals, every crystal of over 24 atoms, and those with Pr, Nd or a noble gas.", "properties": {"valence offset": {"bar": "missed, with a mean error in a change of 0.92 eV, against a bar of 0.35 and 1.76 for predicting no change", "least_change_taken_as_resolved": "0.95 eV"}, "conduction offset": {"bar": "missed, with a mean error in a change of 0.70 eV, against a bar of 0.35 and 1.42 for predicting no change", "least_change_taken_as_resolved": "0.95 eV"}}}, "known_limit": "Our DFT code often warns that a k-mesh, which is shifted off Γ, lacks the crystal's symmetry. For 107 bulk crystals with that warning, the HSE06 gaps were within 0.1 eV of VASP's. Its effect on the slabs is untested.", "warnings": ["Only those faces of SiB₃ that have small cells were tried, so it may have one of lower energy.", "Nothing tests how far the two crystals would react in time, or whether this interface could be grown. Other faces, endings or oxygen contents can give very different values."], "caution": "Some of these results are doubtful; see the notes after them.", "substrate": {"formula": "SiB3", "space_group": "Imma", "lattice_lengths_A": [8.352, 12.542, 6.2], "face": "(110)", "cells_in_the_ending": 1, "outer_planes_before_relaxing": "B, SiB₂ at 0.4 Å, B₂ at 1.1 Å, Si₂B₂ at 1.6 Å", "on_the_relaxed_bare_face": "each element's outermost atom lies at a depth of 0.0 Å for B and 0.7 Å for Si", "hse06_gap_eV": 2.19, "r2scan_rvv10_gap_without_spin_orbit_coupling_eV": 1.53, "spin_orbit_coupling_included": false, "bare_ionisation_energy_eV": 5.45, "bare_electron_affinity_eV": 3.26}, "film": {"formula": "Ge", "space_group": "Fd-3m", "lattice_lengths_A": [5.658, 5.658, 5.658], "face": "(110)", "cells_in_the_ending": 1, "outer_planes_before_relaxing": "Ge₂, Ge₂ at 2.0 Å", "note": "The lattice lengths are the unstrained crystal's, and the bare levels the strained film's.", "hse06_gap_eV": 0.67, "r2scan_rvv10_gap_without_spin_orbit_coupling_eV": 0.44, "spin_orbit_coupling_included": true, "bare_ionisation_energy_eV": 4.77, "bare_electron_affinity_eV": 4.1}, "fit": "4 cells of Ge(110) on 2 of SiB₃(110), with [1-10] along [1-11], in 93.4 Å² and 320 atoms; the film is strained by +4.5% and −1.2% in the plane and −0.7% along its normal", "values": {"valence_offset_eV": 1.14, "conduction_offset_eV": -0.38, "work_of_separation_J_per_m2": 2.42, "shortest_distance_across_A": 2.03, "interface_dipole_eV": 0.45, "alignment": "straddling (type I), with the lower conduction edge in Ge and the higher valence edge in Ge"}, "standard_errors": {}, "definitions": {"valence_offset_eV": "The film's valence edge less the substrate's.", "conduction_offset_eV": "The film's conduction edge less the substrate's.", "work_of_separation_J_per_m2": "The energy to part the interface into two relaxed slabs, with the film still strained.", "shortest_distance_across_A": "The shortest distance between an atom of the substrate and one of the film.", "interface_dipole_eV": "How far joining raises the film's levels against the substrate's, from where a common vacuum level puts them."}, "search": ["the learned potential PET-MAD, with D3's dispersion, relaxed 32 placings, and has a work of separation of 2.62 J/m² for this one", "SiB₃ ends, before relaxing and in one cell of its face, in B, SiB₂ at 0.4 Å, B₂ at 1.1 Å, Si₂B₂ at 1.6 Å", "Ge ends, before relaxing and in one cell of its face, in Ge₂, Ge₂ at 2.0 Å", "the far face of Ge, away from the interface, is capped with hydrogen, which the count of atoms includes"], "other_endings": [], "bonding": "shortest distance across 2.03 Å (Ge–B, the film's atom first); contacts within 1.17 times their covalent radii and 0.7 Å of both atoms' shortest: Ge–B 6.4 per nm² at 2.03–2.19 Å, Ge–Si 3.2 per nm² at 2.36–2.69 Å", "structure": {"cell_A": [[3.1, 7.534, 0.0], [-9.299, 7.534, 0.0], [0.0, 0.0, 60.48]], "symbols": "B B B Si B B Si B B Si B B Si B B B B B B Si B B Si B B Si B B Si B B B B B B Si B B Si B B Si B B Si B B B B B B Si B B Si B B Si B B Si B B B B B B Si B B Si B B Si B B Si B B B B B B Si B B Si B B Si B B Si B B B B B B Si B B Si B B Si B B Si B B B B B B Si B B Si B B Si B B Si B B B B B B Si B B Si B B Si B B Si B B B B B B Si B B Si B B Si B B Si B B B B B B Si B B Si B B Si B B Si B B B B B B Si B B Si B B Si B B Si B B B B B B Si B B Si B B Si B B Si B B B B B B Si B B Si B B Si B B Si B B B Ge Ge Ge Ge Ge Ge Ge Ge Ge Ge Ge Ge Ge Ge Ge Ge Ge Ge Ge Ge Ge Ge H H Ge Ge Ge Ge Ge Ge Ge Ge Ge Ge Ge Ge Ge Ge Ge Ge Ge Ge Ge Ge Ge Ge H H Ge Ge Ge Ge Ge Ge Ge Ge Ge Ge Ge Ge Ge Ge Ge Ge Ge Ge Ge Ge Ge Ge H H Ge Ge Ge Ge Ge Ge Ge Ge Ge Ge Ge Ge Ge Ge Ge Ge Ge Ge Ge Ge Ge Ge H H", "substrate_atoms": 224, "positions_from_the_learned_potential_A": [[-6.2, 9.46, 7.09], [-5.36, 8.09, 7.31], [-6.98, 8.06, 7.32], [0.01, 3.08, 7.65], [-4.73, 9.58, 7.92], [-7.66, 9.53, 7.95], [-6.58, 12.47, 8.53], [-6.18, 10.51, 8.46], [0.04, 7.03, 8.44], [0.41, 5.08, 8.62], [-4.71, 8.0, 8.9], [-7.59, 7.96, 8.93], [-6.15, 14.57, 9.37], [-5.2, 9.56, 9.65], [-7.15, 9.53, 9.68], [-6.15, 8.05, 9.96], [0.04, 4.18, 10.43], [-0.95, 2.71, 10.74], [0.98, 2.67, 10.76], [-6.19, 12.68, 10.95], [-1.38, 4.28, 11.45], [1.42, 4.22, 11.51], [0.41, 7.19, 11.8], [0.02, 5.19, 11.95], [-0.01, 1.8, 11.97], [2.72, 7.33, 12.08], [-4.52, 10.31, 12.44], [-7.91, 10.25, 12.48], [-6.22, 9.41, 13.04], [-0.96, 4.32, 13.17], [0.96, 4.29, 13.19], [-0.02, 2.83, 13.52], [-6.22, 14.01, 13.88], [-5.24, 12.55, 14.21], [-7.16, 12.52, 14.23], [-0.02, 7.42, 14.36], [-1.71, 6.59, 14.92], [1.68, 6.53, 14.96], [-0.39, 1.96, 15.31], [3.08, 7.5, 15.43], [-6.18, 11.65, 15.45], [-5.81, 9.66, 15.57], [-1.68, 5.09, 15.92], [1.71, 5.03, 15.96], [0.02, 4.2, 16.51], [-2.14, 6.64, 16.65], [2.14, 6.6, 16.67], [-6.18, 12.68, 16.99], [-6.18, 8.79, 17.36], [-0.96, 7.33, 17.69], [0.96, 7.3, 17.71], [0.02, 2.2, 17.84], [-7.59, 8.9, 18.4], [-4.78, 8.85, 18.43], [-5.81, 11.81, 18.79], [-6.18, 9.81, 18.9], [-0.02, 6.43, 18.93], [-0.39, 4.44, 19.04], [-1.42, 7.4, 19.4], [1.39, 7.35, 19.43], [-6.22, 14.04, 19.99], [-7.16, 8.95, 20.12], [-5.24, 8.92, 20.14], [-0.02, 7.46, 20.47], [-0.02, 3.57, 20.84], [-8.34, 9.64, 21.16], [-4.06, 9.61, 21.18], [-6.22, 12.05, 21.32], [1.39, 3.68, 21.87], [-1.42, 3.63, 21.91], [-0.39, 6.59, 22.26], [-0.02, 4.6, 22.38], [0.02, 1.21, 22.4], [-2.71, 6.76, 22.52], [-7.88, 9.72, 22.87], [-4.49, 9.66, 22.91], [-6.18, 8.82, 23.47], [0.96, 3.73, 23.6], [-0.96, 3.7, 23.62], [0.02, 2.24, 23.95], [-6.18, 13.42, 24.31], [-7.16, 11.96, 24.64], [-5.24, 11.93, 24.66], [0.02, 6.83, 24.79], [1.71, 6.0, 25.35], [-1.68, 5.95, 25.39], [0.4, 1.36, 25.76], [-6.18, 14.43, 25.87], [-6.23, 11.05, 25.86], [-6.6, 9.06, 26.03], [1.66, 4.49, 26.33], [-1.72, 4.45, 26.37], [-0.03, 3.61, 26.93], [2.13, 6.03, 27.08], [-2.14, 6.02, 27.1], [-6.26, 12.02, 27.4], [-6.24, 8.19, 27.87], [0.97, 6.75, 28.14], [-0.95, 6.75, 28.17], [0.02, 1.61, 28.31], [-4.8, 8.27, 28.89], [-7.63, 8.19, 28.99], [-6.61, 11.17, 29.21], [-6.21, 9.17, 29.44], [0.02, 5.9, 29.41], [0.3, 3.81, 29.51], [1.48, 6.84, 29.86], [-1.38, 6.85, 29.9], [-6.22, 13.18, 30.39], [-5.26, 8.18, 30.62], [-7.02, 8.15, 30.67], [0.06, 6.93, 30.9], [0.0, 9.46, 7.09], [0.84, 8.09, 7.31], [-0.78, 8.06, 7.32], [-3.09, 10.61, 7.65], [-1.63, 2.04, 7.92], [-1.46, 9.53, 7.95], [-3.48, 4.94, 8.53], [-3.08, 2.97, 8.46], [-6.16, 7.03, 8.44], [-5.79, 5.08, 8.62], [1.49, 8.0, 8.9], [-1.39, 7.96, 8.93], [-3.05, 7.03, 9.37], [-2.1, 2.02, 9.65], [-0.95, 9.53, 9.68], [0.05, 8.05, 9.96], [-3.06, 11.72, 10.43], [-4.05, 10.24, 10.74], [-2.12, 10.2, 10.76], [-3.09, 5.14, 10.95], [-4.48, 11.81, 11.45], [-4.78, 4.22, 11.51], [-5.79, 7.19, 11.8], [-6.18, 5.19, 11.95], [-3.11, 9.33, 11.97], [-3.48, 7.33, 12.08], [-1.42, 2.77, 12.44], [-1.71, 10.25, 12.48], [-0.02, 9.41, 13.04], [-4.06, 11.86, 13.17], [-5.24, 4.29, 13.19], [-3.12, 10.37, 13.52], [-3.12, 6.47, 13.88], [-2.14, 5.02, 14.21], [-4.06, 4.98, 14.23], [-6.22, 7.42, 14.36], [-7.91, 6.59, 14.92], [-4.52, 6.53, 14.96], [-3.49, 9.49, 15.31], [-3.12, 7.5, 15.43], [-3.08, 4.12, 15.45], [0.39, 9.66, 15.57], [-4.78, 12.62, 15.92], [-4.49, 5.03, 15.96], [-3.08, 11.73, 16.51], [-5.24, 14.17, 16.65], [-4.06, 6.6, 16.67], [-3.08, 5.15, 16.99], [0.02, 8.79, 17.36], [-7.16, 7.33, 17.69], [-5.24, 7.3, 17.71], [-3.08, 9.74, 17.84], [-1.39, 8.9, 18.4], [1.42, 8.85, 18.43], [-2.71, 4.27, 18.79], [0.02, 9.81, 18.9], [-6.22, 6.43, 18.93], [-3.49, 11.98, 19.04], [-7.62, 7.4, 19.4], [-4.81, 7.35, 19.43], [-3.12, 6.51, 19.99], [-0.96, 8.95, 20.12], [0.96, 8.92, 20.14], [-6.22, 7.46, 20.47], [-3.12, 11.1, 20.84], [-2.14, 9.64, 21.16], [-0.96, 2.08, 21.18], [-3.12, 4.52, 21.32], [-1.71, 11.22, 21.87], [-4.52, 11.16, 21.91], [-6.59, 6.59, 22.26], [-3.12, 12.13, 22.38], [-3.08, 8.75, 22.4], [-5.81, 14.29, 22.52], [-1.68, 9.72, 22.87], [-1.39, 2.13, 22.91], [0.02, 8.82, 23.47], [-2.14, 11.27, 23.6], [-4.06, 11.23, 23.62], [-3.08, 9.78, 23.95], [-3.08, 5.88, 24.31], [-4.06, 4.43, 24.64], [-2.14, 4.39, 24.66], [-6.18, 6.83, 24.79], [-4.49, 6.0, 25.35], [-4.79, 13.47, 25.4], [-2.7, 8.91, 25.74], [-3.08, 6.91, 25.85], [-3.12, 3.54, 25.87], [-0.39, 9.07, 25.99], [-4.52, 4.5, 26.33], [-4.83, 11.95, 26.38], [-3.11, 11.09, 26.86], [-4.07, 6.05, 27.05], [-5.26, 13.52, 27.11], [-3.13, 4.54, 27.38], [-0.0, 8.22, 27.8], [-5.25, 6.73, 28.09], [-7.19, 6.67, 28.17], [-3.12, 9.21, 28.4], [1.42, 8.32, 28.83], [-1.4, 8.32, 28.89], [-3.36, 3.75, 29.19], [0.03, 9.29, 29.28], [-6.17, 5.76, 29.3], [-2.58, 11.33, 29.35], [-4.73, 6.72, 29.76], [-7.6, 6.62, 29.93], [-3.02, 5.8, 30.33], [0.96, 8.46, 30.53], [-0.83, 8.46, 30.58], [-6.11, 6.59, 30.84], [-3.42, 6.28, 52.13], [-3.92, 8.67, 52.13], [-5.33, 9.11, 50.18], [-7.43, 7.73, 50.18], [-3.39, 6.28, 48.19], [-3.95, 8.67, 48.19], [-5.33, 9.11, 46.21], [-2.01, 5.84, 46.21], [-3.39, 6.28, 44.22], [-3.94, 8.67, 44.22], [-5.33, 9.11, 42.23], [-7.43, 7.73, 42.23], [-3.39, 6.28, 40.25], [-3.94, 8.67, 40.25], [-5.33, 9.11, 38.26], [-2.01, 5.84, 38.26], [-3.4, 6.23, 36.31], [-3.89, 8.64, 36.31], [-5.22, 9.18, 34.36], [-7.39, 7.95, 34.26], [-3.44, 6.22, 32.61], [-4.08, 8.58, 32.29], [-2.62, 5.92, 53.39], [-4.72, 9.03, 53.39], [-1.87, 10.05, 52.13], [-5.47, 4.9, 52.13], [-3.78, 12.87, 50.18], [-5.88, 11.49, 50.18], [-1.84, 10.05, 48.19], [-5.5, 4.9, 48.19], [-3.78, 12.87, 46.21], [-0.46, 9.61, 46.21], [-1.84, 10.05, 44.22], [-5.5, 4.9, 44.22], [-3.78, 12.87, 42.23], [-5.88, 11.49, 42.23], [-1.84, 10.05, 40.25], [-5.5, 4.9, 40.25], [-3.78, 12.87, 38.26], [-0.46, 9.61, 38.26], [-1.83, 10.06, 36.24], [-5.52, 4.92, 36.27], [-3.82, 13.02, 34.32], [-5.79, 11.56, 34.41], [-1.98, 9.79, 31.91], [-5.6, 5.14, 32.32], [-1.07, 9.69, 53.39], [-6.27, 5.26, 53.39], [-8.85, 8.17, 52.13], [-0.04, 3.02, 52.13], [-1.46, 3.46, 50.18], [-0.46, 9.61, 50.18], [-8.81, 8.17, 48.19], [-0.07, 3.02, 48.19], [-1.46, 3.46, 46.21], [-7.43, 7.73, 46.21], [-8.82, 8.17, 44.22], [-0.07, 3.02, 44.22], [-1.46, 3.46, 42.23], [-0.46, 9.61, 42.23], [-8.82, 8.17, 40.25], [-0.07, 3.02, 40.25], [-1.46, 3.46, 38.26], [-7.43, 7.73, 38.26], [-8.8, 8.2, 36.26], [-0.16, 3.01, 36.13], [-1.52, 3.28, 33.93], [-0.64, 9.6, 34.1], [-7.96, 9.22, 32.16], [-0.88, 2.4, 31.47], [-8.05, 7.81, 53.39], [-0.85, 3.38, 53.39], [-7.3, 11.93, 52.13], [1.51, 6.79, 52.13], [0.09, 7.22, 50.18], [-2.01, 5.84, 50.18], [-7.26, 11.93, 48.19], [1.48, 6.79, 48.19], [0.09, 7.22, 46.21], [-5.88, 11.49, 46.21], [-7.27, 11.93, 44.22], [1.48, 6.78, 44.22], [0.09, 7.22, 42.23], [-2.01, 5.84, 42.23], [-7.27, 11.93, 40.25], [1.48, 6.78, 40.25], [0.09, 7.22, 38.26], [-5.88, 11.49, 38.26], [-7.31, 11.92, 36.28], [1.52, 6.79, 36.33], [0.02, 7.23, 34.47], [-1.97, 5.68, 34.39], [-7.02, 11.71, 32.32], [0.62, 5.94, 32.57], [-6.5, 11.57, 53.39], [0.7, 7.15, 53.39]], "relaxed_positions_A": [[-6.2, 9.46, 7.09], [-5.36, 8.09, 7.31], [-6.98, 8.06, 7.32], [0.01, 3.08, 7.65], [-4.73, 9.58, 7.92], [-7.66, 9.53, 7.95], [-6.58, 12.47, 8.53], [-6.18, 10.51, 8.46], [0.04, 7.03, 8.44], [0.41, 5.08, 8.62], [-4.71, 8.0, 8.9], [-7.59, 7.96, 8.93], [-6.15, 14.57, 9.37], [-5.2, 9.56, 9.65], [-7.15, 9.53, 9.68], [-6.15, 8.05, 9.96], [0.04, 4.18, 10.43], [-0.95, 2.71, 10.74], [0.98, 2.67, 10.76], [-6.19, 12.68, 10.95], [-1.38, 4.28, 11.45], [1.42, 4.22, 11.51], [0.41, 7.19, 11.8], [0.02, 5.19, 11.95], [-0.01, 1.8, 11.97], [2.72, 7.33, 12.08], [-4.52, 10.31, 12.44], [-7.91, 10.25, 12.48], [-6.22, 9.41, 13.04], [-0.96, 4.32, 13.17], [0.96, 4.29, 13.19], [-0.02, 2.83, 13.52], [-6.22, 14.01, 13.88], [-5.24, 12.55, 14.21], [-7.16, 12.52, 14.23], [-0.02, 7.42, 14.36], [-1.71, 6.59, 14.92], [1.68, 6.53, 14.96], [-0.39, 1.96, 15.31], [3.08, 7.5, 15.43], [-6.18, 11.65, 15.45], [-5.81, 9.66, 15.57], [-1.68, 5.09, 15.92], [1.71, 5.03, 15.96], [0.02, 4.2, 16.51], [-2.14, 6.64, 16.65], [2.14, 6.6, 16.67], [-6.18, 12.68, 16.99], [-6.18, 8.79, 17.36], [-0.96, 7.33, 17.69], [0.96, 7.3, 17.71], [0.02, 2.2, 17.84], [-7.59, 8.9, 18.4], [-4.78, 8.85, 18.43], [-5.81, 11.81, 18.79], [-6.18, 9.81, 18.9], [-0.02, 6.43, 18.93], [-0.39, 4.44, 19.04], [-1.42, 7.4, 19.4], [1.39, 7.35, 19.43], [-6.22, 14.04, 19.99], [-7.16, 8.95, 20.12], [-5.24, 8.92, 20.14], [-0.02, 7.46, 20.47], [-0.02, 3.57, 20.84], [-8.34, 9.64, 21.16], [-4.06, 9.61, 21.18], [-6.22, 12.05, 21.32], [1.39, 3.68, 21.87], [-1.42, 3.63, 21.91], [-0.39, 6.59, 22.26], [-0.02, 4.6, 22.38], [0.02, 1.21, 22.4], [-2.71, 6.76, 22.52], [-7.88, 9.72, 22.87], [-4.49, 9.66, 22.91], [-6.18, 8.82, 23.47], [0.96, 3.73, 23.6], [-0.96, 3.7, 23.62], [0.02, 2.24, 23.95], [-6.18, 13.42, 24.31], [-7.16, 11.96, 24.64], [-5.24, 11.93, 24.66], [0.02, 6.83, 24.79], [1.71, 6.0, 25.35], [-1.68, 5.94, 25.38], [0.39, 1.35, 25.75], [-6.18, 14.43, 25.87], [-6.23, 11.05, 25.86], [-6.59, 9.06, 26.04], [1.66, 4.49, 26.33], [-1.72, 4.45, 26.38], [-0.03, 3.59, 26.93], [2.14, 6.02, 27.08], [-2.13, 6.02, 27.1], [-6.26, 12.01, 27.4], [-6.22, 8.18, 27.86], [1.0, 6.74, 28.14], [-0.95, 6.74, 28.16], [0.04, 1.63, 28.32], [-4.78, 8.29, 28.88], [-7.61, 8.22, 28.98], [-6.58, 11.21, 29.23], [-6.19, 9.21, 29.4], [0.04, 5.89, 29.39], [0.32, 3.82, 29.54], [1.49, 6.82, 29.86], [-1.38, 6.83, 29.88], [-6.2, 13.2, 30.44], [-5.26, 8.26, 30.6], [-7.02, 8.25, 30.65], [0.07, 6.9, 30.88], [0.0, 9.46, 7.09], [0.84, 8.09, 7.31], [-0.78, 8.06, 7.32], [-3.09, 10.61, 7.65], [-1.63, 2.04, 7.92], [-1.46, 9.53, 7.95], [-3.48, 4.94, 8.53], [-3.08, 2.97, 8.46], [-6.16, 7.03, 8.44], [-5.79, 5.08, 8.62], [1.49, 8.0, 8.9], [-1.39, 7.96, 8.93], [-3.05, 7.03, 9.37], [-2.1, 2.02, 9.65], [-0.95, 9.53, 9.68], [0.05, 8.05, 9.96], [-3.06, 11.72, 10.43], [-4.05, 10.24, 10.74], [-2.12, 10.2, 10.76], [-3.09, 5.14, 10.95], [-4.48, 11.81, 11.45], [-4.78, 4.22, 11.51], [-5.79, 7.19, 11.8], [-6.18, 5.19, 11.95], [-3.11, 9.33, 11.97], [-3.48, 7.33, 12.08], [-1.42, 2.77, 12.44], [-1.71, 10.25, 12.48], [-0.02, 9.41, 13.04], [-4.06, 11.86, 13.17], [-5.24, 4.29, 13.19], [-3.12, 10.37, 13.52], [-3.12, 6.47, 13.88], [-2.14, 5.02, 14.21], [-4.06, 4.98, 14.23], [-6.22, 7.42, 14.36], [-7.91, 6.59, 14.92], [-4.52, 6.53, 14.96], [-3.49, 9.49, 15.31], [-3.12, 7.5, 15.43], [-3.08, 4.12, 15.45], [0.39, 9.66, 15.57], [-4.78, 12.62, 15.92], [-4.49, 5.03, 15.96], [-3.08, 11.73, 16.51], [-5.24, 14.17, 16.65], [-4.06, 6.6, 16.67], [-3.08, 5.15, 16.99], [0.02, 8.79, 17.36], [-7.16, 7.33, 17.69], [-5.24, 7.3, 17.71], [-3.08, 9.74, 17.84], [-1.39, 8.9, 18.4], [1.42, 8.85, 18.43], [-2.71, 4.27, 18.79], [0.02, 9.81, 18.9], [-6.22, 6.43, 18.93], [-3.49, 11.98, 19.04], [-7.62, 7.4, 19.4], [-4.81, 7.35, 19.43], [-3.12, 6.51, 19.99], [-0.96, 8.95, 20.12], [0.96, 8.92, 20.14], [-6.22, 7.46, 20.47], [-3.12, 11.1, 20.84], [-2.14, 9.64, 21.16], [-0.96, 2.08, 21.18], [-3.12, 4.52, 21.32], [-1.71, 11.22, 21.87], [-4.52, 11.16, 21.91], [-6.59, 6.59, 22.26], [-3.12, 12.13, 22.38], [-3.08, 8.75, 22.4], [-5.81, 14.29, 22.52], [-1.68, 9.72, 22.87], [-1.39, 2.13, 22.91], [0.02, 8.82, 23.47], [-2.14, 11.27, 23.6], [-4.06, 11.23, 23.62], [-3.08, 9.78, 23.95], [-3.08, 5.88, 24.31], [-4.06, 4.43, 24.64], [-2.14, 4.39, 24.66], [-6.18, 6.83, 24.79], [-4.49, 6.0, 25.35], [-4.78, 13.47, 25.41], [-2.69, 8.88, 25.76], [-3.08, 6.91, 25.86], [-3.12, 3.54, 25.87], [-0.37, 9.08, 26.0], [-4.52, 4.5, 26.34], [-4.83, 11.95, 26.39], [-3.11, 11.11, 26.89], [-4.06, 6.04, 27.07], [-5.26, 13.52, 27.13], [-3.12, 4.54, 27.4], [0.03, 8.21, 27.79], [-5.23, 6.73, 28.13], [-7.18, 6.66, 28.21], [-3.09, 9.21, 28.37], [1.45, 8.31, 28.84], [-1.37, 8.31, 28.88], [-3.31, 3.76, 29.22], [0.06, 9.29, 29.28], [-6.15, 5.78, 29.39], [-2.5, 11.34, 29.58], [-4.7, 6.77, 29.8], [-7.59, 6.68, 29.97], [-3.01, 5.82, 30.37], [0.96, 8.44, 30.53], [-0.82, 8.42, 30.56], [-6.11, 6.73, 30.88], [-3.41, 6.41, 52.15], [-3.9, 8.8, 52.15], [-5.32, 9.24, 50.2], [-7.41, 7.86, 50.2], [-3.37, 6.41, 48.22], [-3.93, 8.8, 48.22], [-5.31, 9.24, 46.23], [-1.99, 5.97, 46.23], [-3.38, 6.41, 44.24], [-3.93, 8.8, 44.24], [-5.31, 9.24, 42.26], [-7.42, 7.86, 42.26], [-3.38, 6.41, 40.27], [-3.93, 8.8, 40.27], [-5.31, 9.24, 38.28], [-1.99, 5.97, 38.28], [-3.37, 6.38, 36.34], [-3.85, 8.79, 36.33], [-5.19, 9.28, 34.39], [-7.37, 8.1, 34.29], [-3.37, 6.35, 32.64], [-4.11, 8.7, 32.27], [-2.61, 6.05, 53.42], [-4.7, 9.16, 53.42], [-1.86, 10.18, 52.15], [-5.45, 5.03, 52.15], [-3.77, 13.0, 50.2], [-5.86, 11.62, 50.2], [-1.82, 10.18, 48.22], [-5.48, 5.03, 48.22], [-3.76, 13.0, 46.23], [-0.44, 9.74, 46.23], [-1.83, 10.18, 44.24], [-5.48, 5.03, 44.24], [-3.76, 13.0, 42.26], [-5.87, 11.62, 42.26], [-1.83, 10.18, 40.27], [-5.48, 5.03, 40.27], [-3.76, 13.0, 38.28], [-0.44, 9.74, 38.28], [-1.79, 10.19, 36.22], [-5.48, 5.04, 36.32], [-3.9, 13.12, 34.48], [-5.84, 11.64, 34.47], [-1.98, 9.72, 31.76], [-5.64, 5.67, 32.56], [-1.06, 9.82, 53.42], [-6.25, 5.39, 53.42], [-8.83, 8.3, 52.15], [-0.03, 3.15, 52.15], [-1.44, 3.59, 50.2], [-0.44, 9.74, 50.2], [-8.8, 8.3, 48.22], [-0.05, 3.15, 48.22], [-1.44, 3.59, 46.23], [-7.42, 7.86, 46.23], [-8.8, 8.3, 44.24], [-0.05, 3.15, 44.24], [-1.44, 3.59, 42.26], [-0.44, 9.74, 42.26], [-8.8, 8.3, 40.27], [-0.05, 3.15, 40.27], [-1.44, 3.59, 38.28], [-7.42, 7.86, 38.28], [-8.79, 8.35, 36.29], [-0.17, 3.15, 36.14], [-1.49, 3.44, 33.91], [-0.64, 9.82, 34.01], [-7.93, 9.31, 32.16], [-0.86, 2.4, 31.49], [-8.03, 7.94, 53.42], [-0.83, 3.51, 53.42], [-7.28, 12.06, 52.15], [1.52, 6.92, 52.15], [0.11, 7.35, 50.2], [-1.99, 5.97, 50.2], [-7.25, 12.06, 48.22], [1.5, 6.92, 48.22], [0.11, 7.35, 46.23], [-5.87, 11.62, 46.23], [-7.25, 12.06, 44.24], [1.5, 6.91, 44.24], [0.11, 7.35, 42.26], [-1.99, 5.97, 42.26], [-7.25, 12.06, 40.27], [1.5, 6.91, 40.27], [0.11, 7.35, 38.28], [-5.87, 11.62, 38.28], [-7.34, 12.06, 36.32], [1.52, 6.95, 36.33], [0.08, 7.44, 34.42], [-1.91, 5.84, 34.43], [-7.02, 11.77, 32.37], [0.6, 5.97, 32.61], [-6.48, 11.7, 53.42], [0.72, 7.28, 53.42]], "largest_force_eV_per_A": 0.023}, "notes_on_the_results": {"warnings": ["Alone, the slab of SiB₃ has states deep in its gap, as a face that isn't fully reconstructed does. Its bare levels, the dipole and the work may therefore be far from a real surface's, and so may the line-up where the crystals hardly bond.", "Alone, the slab of Ge has states deep in its gap, as a face that isn't fully reconstructed does. Its bare levels, the dipole and the work may therefore be far from a real surface's, and so may the line-up where the crystals hardly bond.", "The joined cell has rearranged, moving an atom of Ge in Ge by 1.4 Å, and another search could end elsewhere."]}, "run_times": ["structure search with the learned potential PET-MAD and D3 (320 atoms): 621 s on 16 vCPUs (AMD EPYC).", "r²SCAN+rVV10 potentials and edges of a bulk crystal in our DFT code, 2 runs (2 to 32 atoms): 3 to 14 s each on 16 vCPUs (AMD EPYC).", "HSE06 band edges of a bulk crystal in our DFT code, 2 runs (2 to 32 atoms): 4 to 16 s each on 16 vCPUs (AMD EPYC, Intel Xeon).", "r²SCAN+rVV10 relaxation of a slab in our DFT code, 3 runs (96 to 320 atoms): 103 to 1,359 s each on 16 vCPUs (AMD EPYC).", "r²SCAN+rVV10 single point of a slab in our DFT code (320 atoms): 248 s on 60 vCPUs (Intel Xeon).", "r²SCAN+rVV10 single point of a slab in our DFT code, 2 runs (96 to 224 atoms): 45 to 65 s each on 16 vCPUs (AMD EPYC)."]}